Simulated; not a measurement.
{"material": "Pm-3m LaAlO₃(110) on R-3 Y₆WO₁₂(10-11)", "family": "junctions of semiconductors and insulators", "design": {"substrate": "Y6WO12", "film": "LaAlO3 Pm-3m", "fit": 1}, "method": "One abrupt interface between two stoichiometric slabs in vacuum, at 0 K, with the film strained to the substrate. Indices are on the axes of each space group's standard setting. Each crystal was relaxed beforehand in r²SCAN+rVV10 in VASP. The learned potential PET-MAD ranked its faces and endings, and with D3 chose the arrangement, and but for magnetic metals and some other magnets set the film's thinning and inner displacements and each slab's far face, which DFT holds as they are. r²SCAN+rVV10 in our DFT code (PAW, 480 eV, dipole correction) relaxed up to 6 Å on each side of the interface, and the same atoms of each slab alone, for up to three pairs of endings. The values are those of the pair with the highest work of separation less the cost of its two cuts, which is the potential's less what the bare slabs gain in DFT. Band edges are those of the unstrained bulk crystals in HSE06, plus any spin–orbit shift from r²SCAN in VASP, lined up by the atoms' potentials in each slab's middle, and followed to the interface along any field there.", "check_against_measurements": {"summary": "The valence offsets were compared with published measurements on 103 pairs, whatever face was measured, and the conduction offsets on 40, many of them derived from measured gaps. They were 0.91 and 0.93 eV off (root mean square). Half of the valence offsets were within 0.38 eV, but 19 missed by over 1 eV, and the worst by 3.9 eV. Sorted afterwards, those with a face that is said to be made neutral by a partly filled plane, or with a warning of a field, did no better than predicting no change, and those with a gap of over 6 eV were about 1.2 eV off. The work and the dipole are unchecked. About a fifth of the library was added after this comparison: most of its magnets, ordered alloys and semimetals, every crystal of over 24 atoms, and those with Pr, Nd or a noble gas.", "properties": {"valence offset": {"bar": "missed, with a mean error in a change of 0.92 eV, against a bar of 0.35 and 1.76 for predicting no change", "least_change_taken_as_resolved": "0.95 eV"}, "conduction offset": {"bar": "missed, with a mean error in a change of 0.70 eV, against a bar of 0.35 and 1.42 for predicting no change", "least_change_taken_as_resolved": "0.95 eV"}}}, "warnings": ["Nothing tests how far the two crystals would react in time, or whether this interface could be grown. Other faces, endings or oxygen contents can give very different values."], "caution": "Some of these results are doubtful; see the notes after them.", "substrate": {"formula": "Y6WO12", "space_group": "R-3", "lattice_lengths_A": [9.737, 9.737, 9.293], "face": "(10-11)", "cells_in_the_ending": 1, "outer_planes_before_relaxing": "YO₂, YO at 0.8 Å, YO at 1.7 Å, O₂ at 2.4 Å", "on_the_relaxed_bare_face": "each element's outermost atom lies at a depth of 0.0 Å for O, 0.3 Å for Y and 2.6 Å for W", "hse06_gap_eV": 4.42, "r2scan_rvv10_gap_without_spin_orbit_coupling_eV": 3.46, "spin_orbit_coupling_included": true, "bare_ionisation_energy_eV": 7.17, "bare_electron_affinity_eV": 2.76}, "film": {"formula": "LaAlO3", "space_group": "Pm-3m", "lattice_lengths_A": [3.775, 3.775, 3.775], "face": "(110)", "cells_in_the_ending": 1, "outer_planes_before_relaxing": "O, LaAlO at 1.3 Å, O₂ at 2.7 Å (the cut goes through a plane of O₂, and leaves it partly filled, with O)", "on_the_relaxed_bare_face": "each element's outermost atom lies at a depth of 0.0 Å for O, 0.9 Å for La and 1.1 Å for Al", "note": "The lattice lengths are the unstrained crystal's, and the bare levels the strained film's.", "hse06_gap_eV": 4.87, "r2scan_rvv10_gap_without_spin_orbit_coupling_eV": 4.0, "spin_orbit_coupling_included": true, "bare_ionisation_energy_eV": 7.36, "bare_electron_affinity_eV": 2.49}, "fit": "4 cells of LaAlO₃(110) on 2 of Y₆WO₁₂(10-11), with [1-1-1] along [1-10-1], in 81.5 Å² and 254 atoms; the film is strained by +3.1% and −2.0% in the plane and −0.1% along its normal", "values": {"valence_offset_eV": 0.73, "conduction_offset_eV": 1.18, "work_of_separation_J_per_m2": 1.62, "shortest_distance_across_A": 1.76, "interface_dipole_eV": 0.92, "alignment": "staggered (type II), with the lower conduction edge in Y₆WO₁₂ and the higher valence edge in LaAlO₃"}, "standard_errors": {"work_of_separation_J_per_m2": 0.07, "valence_offset_eV": 0.14, "conduction_offset_eV": 0.14, "interface_dipole_eV": 0.02, "shortest_distance_across_A": 0.06}, "definitions": {"valence_offset_eV": "The film's valence edge less the substrate's.", "conduction_offset_eV": "The film's conduction edge less the substrate's.", "work_of_separation_J_per_m2": "The energy to part the interface into two relaxed slabs, with the film still strained.", "shortest_distance_across_A": "The shortest distance between an atom of the substrate and one of the film.", "interface_dipole_eV": "How far joining raises the film's levels against the substrate's, from where a common vacuum level puts them.", "standard_errors": "Rough allowances for tied endings, a field in a slab, charge in r²SCAN's bands or a semimetal's gap on the k-mesh. They aren't statistical, and leave out the method's own error."}, "search": ["the learned potential PET-MAD, with D3's dispersion, relaxed 48 placings of 3 pairs of endings, and has a work of separation of 1.72 J/m² for this one", "Y₆WO₁₂ ends, before relaxing and in one cell of its face, in YO₂, YO at 0.8 Å, YO at 1.7 Å, O₂ at 2.4 Å", "LaAlO₃ ends, before relaxing and in one cell of its face, in O, LaAlO at 1.3 Å, O₂ at 2.7 Å (the cut goes through a plane of O₂, and leaves it partly filled, with O)"], "other_endings": ["in the same DFT with Y₆WO₁₂ ending in YO, O₂ at 0.8 Å, WO at 1.2 Å, O at 1.6 Å, which ranks 0.02 J/m² behind: valence offset +0.45 eV, conduction offset +0.90 eV, dipole +0.95 eV and work of separation 1.76 J/m², with a bare ionisation energy of 6.85 eV for Y₆WO₁₂ and Al–O nearest across (its joined cell's furthest atom, of O, moved 1.77 Å; less sure, for a rearranged joined cell, a rearranged bare slab and the start of a reaction or of mixing)", "in the same DFT with Y₆WO₁₂ ending in YO, YO₂ at 0.7 Å, YO₂ at 1.8 Å, YO at 2.5 Å, which ranks 0.41 J/m² behind: valence offset −0.38 eV, conduction offset +0.07 eV, dipole +1.70 eV and work of separation 1.37 J/m², with a bare ionisation energy of 5.28 eV for Y₆WO₁₂ and Al–O nearest across (its joined cell's furthest atom, of O, moved 1.09 Å)", "another pair of endings ties with the first, in this ranking or in the potential's alone, so its values could have come first"], "bonding": "shortest distance across 1.76 Å (Al–O, the film's atom first); contacts within 1.17 times their covalent radii and 0.7 Å of both atoms' shortest: Al–O 3.7 per nm² at 1.76–1.95 Å, O–Y 6.1 per nm² at 2.19–2.52 Å, La–O 2.5 per nm² at 2.46–2.80 Å", "structure": {"cell_A": [[6.418, 0.0, 0.0], [-1.934, 12.69, 0.0], [0.0, 0.0, 50.4]], "symbols": "O O Y Y O O Y O O W O O Y O O Y Y O O O O Y Y O O Y O O W O O Y O O Y Y O O O O Y Y O O Y O O W O O Y O O Y Y O O O O Y Y O O Y O O W O O Y O O Y Y O O O O Y Y O O Y O O W O O Y O O Y Y O O O O Y Y O O Y O O W O O Y O O Y Y O O O La Al O O O La Al O O O La Al O O O La Al O O O La Al O O O La Al O O O La Al O O O La Al O O O La Al O O O La Al O O O La Al O O O La Al O O O La Al O O O La Al O O O La Al O O O La Al O O O La Al O O O La Al O O O La Al O O O La Al O O O La Al O O O La Al O O O La Al O O O La Al O O O La Al O O O La Al O O O La Al O O O La Al O O", "substrate_atoms": 114, "positions_from_the_learned_potential_A": [[4.35, 0.91, 6.6], [0.57, 2.7, 6.72], [2.61, 1.9, 6.99], [0.8, 4.57, 7.64], [3.01, 4.14, 7.47], [1.37, 0.31, 7.91], [5.76, 1.41, 8.06], [5.44, 3.82, 8.83], [3.28, 2.22, 9.15], [3.62, 4.14, 9.26], [3.79, 6.0, 9.43], [1.66, 4.47, 9.7], [2.2, 0.44, 10.13], [0.28, 1.54, 10.23], [4.1, 3.99, 11.11], [0.05, 3.51, 11.17], [5.48, 0.18, 11.64], [0.1, 5.68, 11.76], [3.37, 0.83, 11.91], [5.6, 2.14, 12.76], [1.49, 3.64, 12.91], [3.49, 2.79, 13.03], [1.55, 5.78, 13.5], [3.92, 5.35, 13.61], [2.24, 1.42, 14.35], [0.32, 2.59, 14.56], [-0.08, 4.93, 15.0], [4.27, 3.31, 15.26], [4.48, 5.22, 15.46], [5.67, 0.79, 15.66], [2.63, 5.51, 15.92], [3.2, 1.5, 16.35], [1.28, 2.68, 16.56], [5.05, 5.09, 17.3], [1.01, 4.66, 17.42], [0.03, 1.3, 17.89], [2.03, 0.46, 18.01], [4.34, 1.95, 18.15], [0.14, 3.27, 19.01], [2.46, 4.78, 19.17], [4.45, 3.89, 19.23], [3.49, 0.52, 19.75], [5.88, 0.05, 19.83], [3.2, 2.52, 20.59], [1.31, 3.69, 20.78], [0.83, 6.03, 21.27], [5.12, 4.48, 21.53], [4.45, 12.69, 21.74], [0.15, 1.93, 21.79], [4.54, 0.16, 22.06], [4.2, 2.54, 22.59], [2.21, 3.8, 22.85], [-0.47, 6.42, 23.48], [1.7, 5.8, 23.52], [1.08, 2.34, 24.03], [3.05, 1.35, 23.93], [5.31, 2.95, 24.39], [3.38, 7.25, 6.6], [-0.4, 9.05, 6.72], [1.64, 8.25, 6.99], [-0.17, 10.91, 7.64], [2.04, 10.49, 7.47], [0.4, 6.66, 7.91], [4.79, 7.76, 8.06], [4.47, 10.16, 8.83], [2.32, 8.56, 9.15], [2.65, 10.49, 9.26], [2.82, 12.35, 9.43], [0.7, 10.81, 9.7], [1.23, 6.79, 10.13], [-0.69, 7.88, 10.23], [3.13, 10.33, 11.11], [-0.91, 9.86, 11.17], [4.51, 6.52, 11.64], [-0.87, 12.02, 11.76], [2.41, 7.17, 11.91], [4.63, 8.49, 12.76], [0.52, 9.98, 12.91], [2.53, 9.14, 13.03], [0.58, 12.12, 13.5], [2.96, 11.7, 13.61], [1.27, 7.76, 14.35], [-0.65, 8.94, 14.56], [-1.04, 11.28, 15.0], [3.3, 9.65, 15.26], [3.52, 11.57, 15.46], [4.7, 7.13, 15.66], [1.66, 11.85, 15.92], [2.23, 7.85, 16.35], [0.31, 9.02, 16.56], [4.08, 11.43, 17.3], [0.04, 11.01, 17.42], [-0.94, 7.65, 17.89], [1.06, 6.8, 18.01], [3.37, 8.3, 18.15], [-0.82, 9.61, 19.01], [1.48, 11.07, 19.16], [3.51, 10.3, 19.27], [2.47, 6.92, 19.72], [4.87, 6.55, 19.88], [2.29, 8.88, 20.66], [0.29, 10.05, 20.8], [-0.08, 12.3, 21.27], [4.29, 10.73, 21.61], [5.33, 6.32, 21.72], [-0.91, 8.35, 21.91], [3.49, 6.69, 22.21], [3.26, 8.96, 22.57], [1.3, 9.96, 22.86], [0.52, 0.03, 23.54], [0.83, 11.96, 23.71], [-0.04, 8.68, 24.02], [1.75, 7.64, 24.81], [-0.12, 10.5, 25.25], [4.44, 8.62, 43.8], [-0.16, 7.59, 42.84], [3.21, 7.77, 42.72], [4.03, 6.01, 42.88], [1.96, 6.84, 41.6], [4.08, 8.41, 41.27], [4.11, 6.08, 40.1], [-1.16, 9.26, 40.12], [-0.1, 7.69, 40.12], [4.23, 8.51, 38.71], [2.05, 6.92, 38.84], [1.97, 4.51, 37.45], [3.09, 7.68, 37.45], [4.13, 6.09, 37.45], [2.01, 6.89, 36.12], [4.17, 8.47, 36.12], [4.13, 6.09, 34.79], [0.92, 6.09, 34.79], [1.97, 4.51, 34.79], [4.17, 8.47, 33.45], [2.01, 6.89, 33.45], [1.97, 4.51, 32.12], [3.09, 7.68, 32.12], [4.13, 6.09, 32.12], [2.04, 6.94, 30.72], [4.22, 8.42, 30.76], [4.13, 6.09, 29.55], [0.88, 6.09, 29.52], [2.0, 4.63, 29.54], [4.24, 8.3, 28.05], [2.1, 6.85, 27.53], [2.3, 4.5, 27.02], [2.87, 8.0, 26.31], [4.43, 5.31, 26.04], [4.38, 8.38, 25.32], [2.36, 11.79, 43.8], [4.17, 10.76, 42.84], [1.12, 10.94, 42.72], [1.94, 9.18, 42.88], [-0.13, 10.01, 41.6], [1.99, 11.58, 41.27], [2.02, 9.25, 40.1], [3.17, 12.44, 40.12], [4.23, 10.86, 40.12], [2.14, 11.68, 38.71], [-0.04, 10.09, 38.84], [-0.12, 7.68, 37.45], [1.0, 10.85, 37.45], [2.04, 9.27, 37.45], [-0.08, 10.06, 36.12], [2.08, 11.64, 36.12], [2.04, 9.27, 34.79], [-1.16, 9.27, 34.79], [-0.12, 7.68, 34.79], [2.08, 11.64, 33.45], [-0.08, 10.06, 33.45], [-0.12, 7.68, 32.12], [1.0, 10.85, 32.12], [2.04, 9.27, 32.12], [-0.09, 10.07, 30.74], [2.12, 11.6, 30.82], [2.1, 9.36, 29.34], [-1.13, 9.25, 29.35], [-0.02, 7.7, 29.36], [1.98, 11.7, 28.19], [-0.1, 10.12, 28.01], [-0.4, 7.17, 26.81], [1.05, 11.0, 26.71], [2.18, 9.54, 26.79], [2.3, 11.87, 25.48], [2.2, 2.27, 43.8], [4.02, 1.24, 42.84], [0.97, 1.42, 42.72], [-0.15, 12.36, 42.88], [6.14, 0.49, 41.6], [1.83, 2.06, 41.27], [-0.07, 12.43, 40.1], [3.01, 2.92, 40.12], [4.07, 1.34, 40.12], [1.98, 2.17, 38.71], [6.22, 0.57, 38.84], [4.21, 10.85, 37.45], [0.85, 1.33, 37.45], [-0.04, 12.44, 37.45], [6.18, 0.54, 36.12], [1.93, 2.13, 36.12], [-0.04, 12.44, 34.79], [3.17, 12.44, 34.79], [4.21, 10.85, 34.79], [1.93, 2.13, 33.45], [6.18, 0.54, 33.45], [4.21, 10.85, 32.12], [0.85, 1.33, 32.12], [-0.04, 12.44, 32.12], [6.25, 0.49, 30.74], [2.01, 2.21, 30.99], [-0.01, 12.39, 29.48], [3.16, 12.45, 29.41], [4.16, 10.76, 29.37], [1.7, 2.11, 28.51], [6.1, 0.42, 27.96], [4.32, 10.85, 26.69], [0.97, 1.43, 27.09], [-0.03, 12.6, 26.8], [2.07, 2.39, 25.97], [0.11, 5.44, 43.8], [1.93, 4.42, 42.84], [5.3, 4.59, 42.72], [-0.3, 2.84, 42.88], [4.05, 3.66, 41.6], [-0.26, 5.23, 41.27], [-0.22, 2.91, 40.1], [0.93, 6.09, 40.12], [1.99, 4.52, 40.12], [-0.1, 5.34, 38.71], [4.13, 3.75, 38.84], [4.06, 1.33, 37.45], [5.18, 4.51, 37.45], [-0.2, 2.92, 37.45], [4.09, 3.71, 36.12], [-0.16, 5.3, 36.12], [-0.2, 2.92, 34.79], [3.01, 2.92, 34.79], [4.06, 1.33, 34.79], [-0.16, 5.3, 33.45], [4.09, 3.71, 33.45], [4.06, 1.33, 32.12], [5.18, 4.51, 32.12], [-0.2, 2.92, 32.12], [4.07, 3.77, 30.83], [-0.19, 5.37, 30.83], [-0.39, 2.99, 29.35], [2.97, 2.86, 29.58], [4.06, 1.31, 29.62], [-0.13, 5.36, 28.18], [4.01, 3.58, 28.27], [4.07, 1.31, 26.31], [5.63, 4.1, 25.72], [-0.31, 2.73, 26.8], [0.79, 4.78, 25.2]], "relaxed_positions_A": [[4.35, 0.91, 6.6], [0.57, 2.7, 6.72], [2.61, 1.9, 6.99], [0.8, 4.57, 7.64], [3.01, 4.14, 7.47], [1.37, 0.31, 7.91], [5.76, 1.41, 8.06], [5.44, 3.82, 8.83], [3.28, 2.22, 9.15], [3.62, 4.14, 9.26], [3.79, 6.0, 9.43], [1.66, 4.47, 9.7], [2.2, 0.44, 10.13], [0.28, 1.54, 10.23], [4.1, 3.99, 11.11], [0.05, 3.51, 11.17], [5.48, 0.18, 11.64], [0.1, 5.68, 11.76], [3.37, 0.83, 11.91], [5.6, 2.14, 12.76], [1.49, 3.64, 12.91], [3.49, 2.79, 13.03], [1.55, 5.78, 13.5], [3.92, 5.35, 13.61], [2.24, 1.42, 14.35], [0.32, 2.59, 14.56], [-0.08, 4.93, 15.0], [4.27, 3.31, 15.26], [4.48, 5.22, 15.46], [5.67, 0.79, 15.66], [2.63, 5.51, 15.92], [3.2, 1.5, 16.35], [1.28, 2.68, 16.56], [5.05, 5.09, 17.3], [1.01, 4.66, 17.42], [0.03, 1.3, 17.89], [2.03, 0.46, 18.01], [4.34, 1.95, 18.15], [0.14, 3.27, 19.01], [2.46, 4.77, 19.16], [4.45, 3.9, 19.24], [3.49, 0.51, 19.75], [5.88, 0.04, 19.82], [3.21, 2.53, 20.59], [1.32, 3.68, 20.78], [0.84, 6.05, 21.26], [5.13, 4.5, 21.49], [4.49, 12.66, 21.73], [0.17, 1.91, 21.78], [4.58, 0.15, 22.06], [4.25, 2.56, 22.57], [2.21, 3.83, 22.86], [-0.47, 6.44, 23.46], [1.71, 5.84, 23.47], [1.12, 2.31, 23.99], [3.08, 1.38, 23.87], [5.4, 3.12, 24.3], [3.38, 7.25, 6.6], [-0.4, 9.05, 6.72], [1.64, 8.25, 6.99], [-0.17, 10.91, 7.64], [2.04, 10.49, 7.47], [0.4, 6.66, 7.91], [4.79, 7.76, 8.06], [4.47, 10.16, 8.83], [2.32, 8.56, 9.15], [2.65, 10.49, 9.26], [2.82, 12.35, 9.43], [0.7, 10.81, 9.7], [1.23, 6.79, 10.13], [-0.69, 7.88, 10.23], [3.13, 10.33, 11.11], [-0.91, 9.86, 11.17], [4.51, 6.52, 11.64], [-0.87, 12.02, 11.76], [2.41, 7.17, 11.91], [4.63, 8.49, 12.76], [0.52, 9.98, 12.91], [2.53, 9.14, 13.03], [0.58, 12.12, 13.5], [2.96, 11.7, 13.61], [1.27, 7.76, 14.35], [-0.65, 8.94, 14.56], [-1.04, 11.28, 15.0], [3.3, 9.65, 15.26], [3.52, 11.57, 15.46], [4.7, 7.13, 15.66], [1.66, 11.85, 15.92], [2.23, 7.85, 16.35], [0.31, 9.02, 16.56], [4.08, 11.43, 17.3], [0.04, 11.01, 17.42], [-0.94, 7.65, 17.89], [1.06, 6.8, 18.01], [3.37, 8.3, 18.15], [-0.82, 9.61, 19.01], [1.5, 11.07, 19.13], [3.53, 10.28, 19.31], [2.49, 6.93, 19.74], [4.85, 6.54, 19.85], [2.32, 8.88, 20.69], [0.34, 10.05, 20.79], [-0.08, 12.31, 21.2], [4.3, 10.72, 21.64], [5.34, 6.35, 21.7], [-0.88, 8.34, 21.84], [3.5, 6.68, 22.2], [3.28, 8.98, 22.69], [1.32, 10.0, 22.83], [0.58, 0.01, 23.53], [0.96, 12.0, 23.74], [-0.05, 8.72, 23.97], [1.8, 7.71, 24.75], [0.05, 10.44, 25.25], [4.55, 8.62, 43.72], [-0.05, 7.59, 42.76], [3.32, 7.77, 42.64], [4.13, 6.02, 42.8], [2.07, 6.84, 41.53], [4.18, 8.41, 41.19], [4.21, 6.08, 40.02], [-1.06, 9.27, 40.05], [0.0, 7.69, 40.05], [4.33, 8.52, 38.64], [2.15, 6.92, 38.76], [2.07, 4.51, 37.38], [3.19, 7.68, 37.38], [4.24, 6.1, 37.38], [2.11, 6.89, 36.04], [4.28, 8.48, 36.04], [4.24, 6.1, 34.71], [1.03, 6.1, 34.71], [2.07, 4.51, 34.71], [4.28, 8.48, 33.38], [2.11, 6.89, 33.38], [2.07, 4.51, 32.04], [3.19, 7.68, 32.04], [4.24, 6.1, 32.04], [2.13, 6.95, 30.62], [4.31, 8.4, 30.6], [4.24, 6.1, 29.43], [0.99, 6.09, 29.46], [2.14, 4.64, 29.43], [4.41, 8.31, 27.76], [2.2, 6.94, 27.44], [2.43, 4.55, 26.94], [3.02, 8.08, 26.21], [4.51, 5.43, 26.04], [4.31, 8.62, 24.95], [2.46, 11.79, 43.72], [4.28, 10.77, 42.76], [1.23, 10.94, 42.64], [2.04, 9.19, 42.8], [-0.02, 10.01, 41.53], [2.09, 11.58, 41.19], [2.12, 9.26, 40.02], [3.27, 12.44, 40.05], [4.33, 10.87, 40.05], [2.24, 11.69, 38.64], [0.06, 10.1, 38.76], [-0.01, 7.68, 37.38], [1.11, 10.86, 37.38], [2.15, 9.27, 37.38], [0.02, 10.06, 36.04], [2.19, 11.65, 36.04], [2.15, 9.27, 34.71], [-1.06, 9.27, 34.71], [-0.01, 7.68, 34.71], [2.19, 11.65, 33.38], [0.02, 10.06, 33.38], [-0.01, 7.68, 32.04], [1.11, 10.86, 32.04], [2.15, 9.27, 32.04], [-0.01, 10.06, 30.68], [2.22, 11.59, 30.71], [2.16, 9.32, 29.24], [-1.03, 9.26, 29.24], [0.08, 7.7, 29.26], [2.05, 11.84, 28.06], [0.04, 10.16, 27.98], [-0.17, 7.12, 26.71], [1.16, 11.0, 26.64], [2.32, 9.59, 26.78], [2.42, 11.88, 25.41], [2.31, 2.28, 43.72], [4.13, 1.25, 42.76], [1.08, 1.43, 42.64], [-0.04, 12.36, 42.8], [6.24, 0.5, 41.53], [1.94, 2.07, 41.19], [0.04, 12.43, 40.02], [3.12, 2.92, 40.05], [4.18, 1.35, 40.05], [2.09, 2.17, 38.64], [6.33, 0.58, 38.76], [4.32, 10.86, 37.38], [0.95, 1.34, 37.38], [0.06, 12.44, 37.38], [6.29, 0.55, 36.04], [2.03, 2.13, 36.04], [0.06, 12.44, 34.71], [3.27, 12.44, 34.71], [4.32, 10.86, 34.71], [2.03, 2.13, 33.38], [6.29, 0.55, 33.38], [4.32, 10.86, 32.04], [0.95, 1.34, 32.04], [0.06, 12.44, 32.04], [6.35, 0.49, 30.65], [2.1, 2.24, 30.88], [0.07, 12.4, 29.4], [3.25, 12.45, 29.33], [4.24, 10.76, 29.23], [1.86, 2.09, 28.41], [6.23, 0.45, 27.9], [4.43, 10.9, 26.55], [1.06, 1.47, 26.98], [0.01, 12.62, 26.59], [2.16, 2.47, 25.91], [0.22, 5.45, 43.72], [2.04, 4.42, 42.76], [5.41, 4.6, 42.64], [-0.2, 2.84, 42.8], [4.16, 3.67, 41.53], [-0.15, 5.24, 41.19], [-0.12, 2.91, 40.02], [1.03, 6.1, 40.05], [2.09, 4.52, 40.05], [0.0, 5.34, 38.64], [4.24, 3.75, 38.76], [4.16, 1.34, 37.38], [5.28, 4.51, 37.38], [-0.09, 2.92, 37.38], [4.2, 3.72, 36.04], [-0.05, 5.3, 36.04], [-0.09, 2.92, 34.71], [3.12, 2.92, 34.71], [4.16, 1.34, 34.71], [-0.05, 5.3, 33.38], [4.2, 3.72, 33.38], [4.16, 1.34, 32.04], [5.28, 4.51, 32.04], [-0.09, 2.92, 32.04], [4.21, 3.8, 30.72], [-0.06, 5.37, 30.75], [-0.24, 2.98, 29.31], [3.1, 2.87, 29.49], [4.17, 1.32, 29.55], [-0.02, 5.34, 28.12], [4.14, 3.52, 28.14], [4.13, 1.3, 26.47], [5.7, 4.17, 25.68], [-0.24, 2.71, 26.68], [0.81, 4.98, 25.28]], "largest_force_eV_per_A": 0.06}, "notes_on_the_results": {"warnings": ["LaAlO₃'s bare levels, and so the dipole, are those of its partly filled plane, and may be far from a real surface's. So may the line-up, where the crystals hardly bond.", "The joined cell has rearranged, moving an atom of O in Y₆WO₁₂ by 2.5 Å, and another search could end elsewhere."]}, "run_times": ["structure search with the learned potential PET-MAD and D3 (254 atoms): 1,342 s on 16 vCPUs (AMD EPYC).", "r²SCAN+rVV10 potentials and edges of a bulk crystal in our DFT code, 2 runs (5 to 19 atoms): 4 to 6 s each on 16 vCPUs (AMD EPYC, Intel Xeon).", "HSE06 band edges of a bulk crystal in our DFT code (19 atoms): 8 s on 60 vCPUs (AMD EPYC).", "HSE06 band edges of a bulk crystal in our DFT code (5 atoms): 5 s on 16 vCPUs (AMD EPYC).", "r²SCAN+rVV10 relaxation of a slab in our DFT code, 8 runs (114 to 254 atoms): 149 to 3,763 s each on 16 vCPUs (Intel Xeon).", "r²SCAN+rVV10 single point of a slab in our DFT code, 7 runs (114 to 254 atoms): 70 to 566 s each on 16 vCPUs (Intel Xeon)."]}